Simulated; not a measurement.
{"title": "Ordered monolayers of R–NH₂ (R = octyl) on bare WC(0001), ending in W", "method": "Plane-wave PAW DFT in VASP 6.6.1, at 0 K with no vibrations. rev-vdW-DF2 relaxed the structures, and r²SCAN+rVV10, optB88-vdW and BEEF-vdW are single points on those. The three vdW-DFs use VASP's recommended PAW datasets at 500 eV, and r²SCAN+rVV10 harder ones at 600 eV. The single points have real-space projectors, a dipole correction and on a metal a finer mesh of k-points than the relaxations. Smearing is Gaussian, of 0.15 eV on a metal and otherwise 0.03, and energies are extrapolated to none. At each density, rigid molecules with extended chains were packed from random starts, the learned potential PET-MAD-S with D3 relaxed and varied the best of those, and DFT relaxed the lowest few. The free molecule is the lowest of up to four conformers, with its chain extended.", "known_errors": "This kind of calculation missed our marks against measured monolayers, each of which was compared at its measured density, or else at the one with the lowest energy per molecule. For 33 layers the change of work function was off by 0.5 to 0.6 eV (69 to 87%, by the functional), mostly too negative, which is about as poor as guessing one value. Only 8 of those were measured from a clean face, and there rev-vdW-DF2 was off by 0.4 eV (56%). The tilts of 22 were off by 23° (109%), mostly too large. The thicknesses of 13 were off by 18%, and the densities of 18 by 19%, both mostly too small. The energies are unchecked. A second, harder search of 55 random layers found a packing over 0.1 eV lower for 3 of them, by up to 0.3 eV (16%). It moved their changes of work function, which depend strongly on the packing, by about 0.14 eV (12%) on average, and by up to 1.6 eV. Finer k-points moved 16 layers' energies by at most 0.02 eV (0.3% on average). The layer is a perfect crystal with at most three molecules in its cell, on a flat face. So small a cell can space the heads unevenly, which overstates a layer's crowding. A real layer has disordered chains, domains and pinholes, and may rebuild the face, as thiolates do on Cu, Ag and Au by binding adatoms. The search started from the stated form of the head, with acidic protons free to move, so another form may be lower. No barrier to forming the layer, or to its falling apart, was calculated. The energies leave out the entropy that a gas loses on binding, and any solvent, so they don't by themselves say which density forms. ", "face": {"name": "bare WC(0001), ending in W", "made": "The slab was cut from the bulk crystal, with 7 atomic layers, and W outermost on both sides. The lowest 3 are held at the bulk's places. It keeps the lattice constants of r²SCAN+rVV10, and was relaxed again in each layer's own cell."}, "molecule": {"formula": "C₈H₁₉N", "smiles": "NCCCCCCCC", "R": "octyl"}, "equation": "R–NH₂ → RNH₂*", "notation": "* marks what is on the face, and a negative energy is downhill from the clean face and the gas. A tilt is from the face's normal, and the thickness runs from the clean face's highest atom to each molecule's highest, both other than H, and is averaged over the cell's molecules. The change of work function is that of the vacuum level over the face, against that under the slab.", "layers": [{"molecules_per_nm²": 5.47, "area_per_molecule_Å²": 18.3, "molecules_in_the_cell": 2, "k_points": "6×9", "energy_of_the_equation_per_molecule_eV": {"rev-vdW-DF2": -1.6, "r²SCAN+rVV10": -1.64, "optB88-vdW": -1.86, "BEEF-vdW": -1.01}, "energy_per_area_in_rev-vdW-DF2_eV_per_nm²": -8.7, "change_of_work_function_eV": {"rev-vdW-DF2": -3.06, "r²SCAN+rVV10": -3.23, "optB88-vdW": -3.06, "BEEF-vdW": -3.02}, "work_function_of_the_clean_slab_eV": {"rev-vdW-DF2": 5.11, "r²SCAN+rVV10": 5.15, "optB88-vdW": 5.08, "BEEF-vdW": 5.09}, "tilt_of_each_tail_degrees": [27, 19], "thickness_Å": 11.7, "gauche_bonds_within_the_cell's_tails": 0, "each_molecule's_bonds_to_the_face_Å": ["N–W 2.33", "N–W 2.37"], "packings_relaxed_with_the_potential": 80, "DFT's_other_packings_above_it_eV_per_molecule": [0.0, 0.01]}, {"molecules_per_nm²": 4.55, "area_per_molecule_Å²": 22.0, "molecules_in_the_cell": 1, "k_points": "9×9", "energy_of_the_equation_per_molecule_eV": {"rev-vdW-DF2": -1.73, "r²SCAN+rVV10": -1.77, "optB88-vdW": -1.98, "BEEF-vdW": -1.31}, "energy_per_area_in_rev-vdW-DF2_eV_per_nm²": -7.9, "change_of_work_function_eV": {"rev-vdW-DF2": -2.79, "r²SCAN+rVV10": -2.95, "optB88-vdW": -2.8, "BEEF-vdW": -2.75}, "work_function_of_the_clean_slab_eV": {"rev-vdW-DF2": 5.12, "r²SCAN+rVV10": 5.15, "optB88-vdW": 5.07, "BEEF-vdW": 5.09}, "tilt_of_each_tail_degrees": [35], "thickness_Å": 10.8, "gauche_bonds_within_the_cell's_tails": 0, "each_molecule's_bonds_to_the_face_Å": ["N–W 2.33"], "packings_relaxed_with_the_potential": 56, "DFT's_other_packings_above_it_eV_per_molecule": [0.03, 0.03]}, {"molecules_per_nm²": 3.9, "area_per_molecule_Å²": 25.6, "molecules_in_the_cell": 2, "k_points": "4×8", "energy_of_the_equation_per_molecule_eV": {"rev-vdW-DF2": -1.75, "r²SCAN+rVV10": -1.82, "optB88-vdW": -2.0, "BEEF-vdW": -1.23}, "energy_per_area_in_rev-vdW-DF2_eV_per_nm²": -6.8, "change_of_work_function_eV": {"rev-vdW-DF2": -2.54, "r²SCAN+rVV10": -2.67, "optB88-vdW": -2.55, "BEEF-vdW": -2.5}, "work_function_of_the_clean_slab_eV": {"rev-vdW-DF2": 5.13, "r²SCAN+rVV10": 5.15, "optB88-vdW": 5.1, "BEEF-vdW": 5.11}, "tilt_of_each_tail_degrees": [49, 49], "thickness_Å": 8.9, "gauche_bonds_within_the_cell's_tails": 0, "each_molecule's_bonds_to_the_face_Å": ["N–W 2.34", "N–W 2.32"], "packings_relaxed_with_the_potential": 80, "DFT's_other_packings_above_it_eV_per_molecule": [0.02, 0.15]}], "between_the_densities": {"molecules_per_nm²_with_the_lowest_energy_per_molecule": {"rev-vdW-DF2": 3.9, "r²SCAN+rVV10": 3.9, "optB88-vdW": 3.9, "BEEF-vdW": 4.55}, "one_density_is_within_0.05_eV_of_the_lowest_in_every_method": true, "energy_of_each_added_molecule_eV": {"from 3.90 to 4.55 per nm²": {"rev-vdW-DF2": -1.6, "r²SCAN+rVV10": -1.5, "optB88-vdW": -1.8, "BEEF-vdW": -1.8}, "from 4.55 to 5.47 per nm²": {"rev-vdW-DF2": -0.9, "r²SCAN+rVV10": -1.0, "optB88-vdW": -1.3, "BEEF-vdW": 0.4}}, "note": "An added molecule's energy is a small difference between two layers, which magnifies their errors several times."}, "structure_of_one_layer": {"molecules_per_nm²": 4.55, "cell_Å": [[-2.518, -4.361, 0.0], [2.518, -4.361, 0.0], [0.0, 0.0, 42.0]], "atoms_Å": ["W 0.00 -5.81 1.00 held", "C -0.84 -1.45 2.42 held", "W 0.00 -5.81 3.83 held", "C -0.84 -1.45 5.26", "W 0.00 -5.81 6.69", "C -0.83 -1.44 8.13", "W 0.00 -5.81 9.47", "W 0.00 -2.91 1.00 held", "C 1.68 -2.91 2.42 held", "W 0.00 -2.91 3.83 held", "C 1.68 -2.91 5.26", "W -0.00 -2.91 6.69", "C 1.69 -2.92 8.13", "W 0.00 -2.91 9.47", "W 0.00 0.00 1.00 held", "C -0.84 -4.36 2.42 held", "W 0.00 0.00 3.83 held", "C -0.84 -4.36 5.26", "W 0.00 -0.00 6.68", "C -0.86 -4.36 8.13", "W -0.00 0.00 9.55", "N -2.45 -4.46 11.88", "C -1.67 -3.50 12.68", "C -1.35 -3.95 14.10", "C -0.42 -2.97 14.81", "C 0.04 -3.43 16.19", "C 1.00 -2.45 16.86", "C 1.49 -2.91 18.24", "C 2.45 -1.92 18.90", "C 2.94 -2.39 20.27", "H -2.06 -5.41 11.97", "H -3.43 -4.50 12.17", "H -2.20 -2.53 12.65", "H -0.72 -3.33 12.12", "H -2.29 -4.08 14.69", "H -0.88 -4.95 14.06", "H -0.91 -1.98 14.89", "H 0.47 -2.81 14.17", "H -0.85 -3.59 16.84", "H 0.53 -4.42 16.10", "H 1.87 -2.28 16.20", "H 0.50 -1.47 16.96", "H 1.99 -3.90 18.14", "H 0.62 -3.08 18.90", "H 1.94 -0.95 18.99", "H 3.31 -1.75 18.23", "H 3.46 -3.36 20.20", "H 2.09 -2.52 20.97", "H 3.64 -1.66 20.71"]}, "run_times": ["rev-vdW-DF2 relaxation of a molecule in VASP, with the learned potential PET-MAD-S choosing the steps, 2 runs (28 atoms): 209 to 240 s each on 32 vCPUs (AMD EPYC, Intel Xeon).", "single points of a molecule in VASP, in rev-vdW-DF2, optB88-vdW, BEEF-vdW (28 atoms): 288 s on 32 vCPUs (AMD EPYC).", "single points of a molecule in VASP, in r²SCAN+rVV10 (28 atoms): 267 s on 32 vCPUs (AMD EPYC).", "search over packings with the learned potential PET-MAD-S and D3, 2 runs (91 to 105 atoms): 480 to 529 s each on 32 vCPUs (AMD EPYC).", "rev-vdW-DF2 relaxation in VASP, with the learned potential PET-MAD-S choosing the steps, 6 runs (91 to 105 atoms): 1,638 to 6,628 s each on 32 vCPUs (AMD EPYC, Intel Xeon).", "rev-vdW-DF2 relaxation in VASP, with the learned potential PET-MAD-S choosing the steps, 10 runs (21 to 49 atoms): 639 to 2,514 s each on 16 vCPUs (AMD EPYC, Intel Xeon).", "single points in VASP, in rev-vdW-DF2, optB88-vdW, BEEF-vdW, 3 runs (91 to 105 atoms): 4,132 to 4,577 s each on 32 vCPUs (AMD EPYC, Intel Xeon).", "single points in VASP, in r²SCAN+rVV10, 6 runs (21 to 105 atoms): 2,112 to 8,408 s each on 32 vCPUs (AMD EPYC, Intel Xeon).", "single points in VASP, in rev-vdW-DF2, with spin, 2 runs (91 to 105 atoms): 1,433 to 1,495 s each on 32 vCPUs (AMD EPYC, Intel Xeon).", "single points in VASP, in rev-vdW-DF2, optB88-vdW, BEEF-vdW, 5 runs (21 to 49 atoms): 2,379 to 4,394 s each on 16 vCPUs (AMD EPYC).", "search over packings with the learned potential PET-MAD-S and D3 (49 atoms): 173 s on 16 vCPUs (AMD EPYC).", "single points in VASP, in rev-vdW-DF2, with spin (49 atoms): 1,247 s on 16 vCPUs (AMD EPYC)."]}